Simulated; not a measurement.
{"material": "I-42m Cu₂CdSnS₄(001) on P4/nmm WO₃(001)", "family": "junctions of semiconductors and insulators", "design": {"substrate": "WO3", "film": "Cu2CdSnS4", "fit": 1}, "method": "One abrupt interface between two stoichiometric slabs in vacuum, at 0 K, with the film strained to the substrate. Indices are on the axes of each space group's standard setting. Each crystal was relaxed beforehand in r²SCAN+rVV10 in VASP. The learned potential PET-MAD ranked its faces and endings, and with D3 chose the arrangement, and but for magnetic metals and some other magnets set the film's thinning and inner displacements and each slab's far face, which DFT holds as they are. r²SCAN+rVV10 in our DFT code (PAW, 480 eV, dipole correction) relaxed up to 6 Å on each side of the interface, and the same atoms of each slab alone, for up to three pairs of endings. The values are those of the pair with the highest work of separation less the cost of its two cuts, which is the potential's less what the bare slabs gain in DFT. Band edges are those of the unstrained bulk crystals in HSE06, plus any spin–orbit shift from r²SCAN in VASP, lined up by the atoms' potentials in each slab's middle, and followed to the interface along any field there.", "check_against_measurements": {"summary": "The valence offsets were compared with published measurements on 103 pairs, whatever face was measured, and the conduction offsets on 40, many of them derived from measured gaps. They were 0.91 and 0.93 eV off (root mean square). Half of the valence offsets were within 0.38 eV, but 19 missed by over 1 eV, and the worst by 3.9 eV. Sorted afterwards, those with a face that is said to be made neutral by a partly filled plane, or with a warning of a field, did no better than predicting no change, and those with a gap of over 6 eV were about 1.2 eV off. The work and the dipole are unchecked. About a fifth of the library was added after this comparison: most of its magnets, ordered alloys and semimetals, every crystal of over 24 atoms, and those with Pr, Nd or a noble gas.", "properties": {"valence offset": {"bar": "missed, with a mean error in a change of 0.92 eV, against a bar of 0.35 and 1.76 for predicting no change", "least_change_taken_as_resolved": "0.95 eV"}, "conduction offset": {"bar": "missed, with a mean error in a change of 0.70 eV, against a bar of 0.35 and 1.42 for predicting no change", "least_change_taken_as_resolved": "0.95 eV"}}}, "warnings": ["Nothing tests how far the two crystals would react in time, or whether this interface could be grown. Other faces, endings or oxygen contents can give very different values."], "caution": "Some of these results are doubtful; see the notes after them.", "substrate": {"formula": "WO3", "space_group": "P4/nmm", "lattice_lengths_A": [5.302, 5.302, 3.92], "face": "(001)", "cells_in_the_ending": 1, "outer_planes_before_relaxing": "O, WO₄ at 2.0 Å, W at 2.3 Å (the cut goes through a plane of O₂, and leaves it partly filled, with O)", "on_the_relaxed_bare_face": "each element's outermost atom lies at a depth of 0.0 Å for O and 1.7 Å for W", "hse06_gap_eV": 1.66, "r2scan_rvv10_gap_without_spin_orbit_coupling_eV": 0.94, "spin_orbit_coupling_included": true, "bare_ionisation_energy_eV": 8.55, "bare_electron_affinity_eV": 6.88}, "film": {"formula": "Cu2CdSnS4", "space_group": "I-42m", "lattice_lengths_A": [5.559, 5.559, 10.857], "face": "(001)", "cells_in_the_ending": 1, "outer_planes_before_relaxing": "Cu, S₂ at 1.2 Å, CdSn at 2.7 Å (the cut goes through a plane of Cu₂, and leaves it partly filled, with Cu)", "on_the_relaxed_bare_face": "each element's outermost atom lies at a depth of 0.0 Å for Cu, 0.1 Å for S, 1.7 Å for Cd and 1.7 Å for Sn", "note": "The lattice lengths are the unstrained crystal's, and the bare levels the strained film's.", "hse06_gap_eV": 1.07, "r2scan_rvv10_gap_without_spin_orbit_coupling_eV": 0.29, "spin_orbit_coupling_included": true, "bare_ionisation_energy_eV": 5.53, "bare_electron_affinity_eV": 4.46}, "fit": "1 cell of Cu₂CdSnS₄(001) on 1 of WO₃(001), with [100] along [100], in 28.1 Å² and 88 atoms; the film is strained by −4.6% and −4.6% in the plane and +6.3% along its normal", "values": {"valence_offset_eV": 1.49, "conduction_offset_eV": 0.9, "work_of_separation_J_per_m2": 0.44, "shortest_distance_across_A": 2.03, "interface_dipole_eV": -1.53, "alignment": "staggered (type II), with the lower conduction edge in WO₃ and the higher valence edge in Cu₂CdSnS₄"}, "standard_errors": {"valence_offset_eV": 0.2, "conduction_offset_eV": 0.2, "interface_dipole_eV": 0.2}, "definitions": {"valence_offset_eV": "The film's valence edge less the substrate's.", "conduction_offset_eV": "The film's conduction edge less the substrate's.", "work_of_separation_J_per_m2": "The energy to part the interface into two relaxed slabs, with the film still strained.", "shortest_distance_across_A": "The shortest distance between an atom of the substrate and one of the film.", "interface_dipole_eV": "How far joining raises the film's levels against the substrate's, from where a common vacuum level puts them.", "standard_errors": "Rough allowances for tied endings, a field in a slab, charge in r²SCAN's bands or a semimetal's gap on the k-mesh. They aren't statistical, and leave out the method's own error."}, "search": ["the learned potential PET-MAD, with D3's dispersion, relaxed 32 placings, and has a work of separation of 0.51 J/m² for this one", "WO₃ ends, before relaxing and in one cell of its face, in O, WO₄ at 2.0 Å, W at 2.3 Å (the cut goes through a plane of O₂, and leaves it partly filled, with O)", "Cu₂CdSnS₄ ends, before relaxing and in one cell of its face, in Cu, S₂ at 1.2 Å, CdSn at 2.7 Å (the cut goes through a plane of Cu₂, and leaves it partly filled, with Cu)"], "other_endings": [], "bonding": "shortest distance across 2.03 Å (Cu–O, the film's atom first); contacts within 1.17 times their covalent radii and 0.7 Å of both atoms' shortest: Cu–O 3.6 per nm² at 2.03 Å", "structure": {"cell_A": [[5.302, 0.0, 0.0], [0.0, 5.302, 0.0], [0.0, 0.0, 67.2]], "symbols": "O W O O O O W O O W O O O O W O O W O O O O W O O W O O O O W O O W O O O O W O O W O O O O W O Cu S S Cd Sn S S Cu Cu S S Cd Sn S S Cu Cu S S Cd Sn S S Cu Cu S S Cd Sn S S Cu Cu S S Cd Sn S S Cu", "substrate_atoms": 48, "positions_from_the_learned_potential_A": [[5.3, 2.65, 7.54], [0.01, 2.65, 9.22], [3.95, 1.3, 9.5], [1.35, 1.3, 9.5], [1.35, 4.01, 9.49], [3.94, 4.0, 9.49], [2.66, 0.0, 9.91], [5.3, 2.66, 11.55], [2.65, 5.3, 11.63], [0.0, 2.65, 13.3], [3.98, 1.33, 13.56], [1.33, 1.33, 13.56], [1.33, 3.98, 13.56], [3.98, 3.98, 13.56], [2.65, 0.0, 13.81], [0.0, 2.65, 15.47], [2.65, 0.0, 15.57], [0.0, 2.65, 17.22], [3.98, 1.33, 17.48], [1.33, 1.33, 17.48], [1.33, 3.98, 17.48], [3.98, 3.98, 17.48], [2.65, 0.0, 17.73], [0.0, 2.65, 19.39], [2.65, 0.0, 19.49], [0.0, 2.65, 21.14], [3.98, 1.33, 21.4], [1.33, 1.33, 21.4], [1.33, 3.98, 21.4], [3.98, 3.98, 21.4], [2.65, 0.0, 21.65], [0.0, 2.65, 23.31], [2.65, 0.0, 23.41], [0.0, 2.65, 25.06], [3.98, 1.33, 25.32], [1.33, 1.33, 25.32], [1.33, 3.98, 25.32], [3.98, 3.98, 25.32], [2.65, 5.3, 25.64], [5.29, 2.67, 27.33], [2.66, 5.3, 27.4], [0.01, 2.64, 29.04], [3.99, 1.36, 29.44], [1.29, 1.35, 29.44], [1.31, 3.95, 29.45], [4.01, 3.96, 29.49], [2.66, 5.29, 29.67], [2.63, 0.04, 31.39], [1.29, 1.07, 59.66], [5.17, 2.61, 59.55], [2.71, 4.82, 59.55], [3.94, 1.06, 57.98], [1.29, 3.71, 57.94], [0.01, 5.01, 56.34], [2.58, 2.42, 56.34], [3.95, 3.71, 55.08], [1.3, 1.06, 55.07], [2.66, 5.08, 53.78], [5.24, 2.35, 53.78], [1.3, 3.71, 52.18], [3.95, 1.06, 52.18], [2.66, 2.35, 50.58], [5.24, 5.07, 50.58], [1.3, 1.06, 49.29], [3.95, 3.71, 49.29], [0.01, 2.42, 48.0], [2.59, 5.0, 48.0], [3.95, 1.06, 46.4], [1.3, 3.71, 46.41], [0.01, 5.0, 44.8], [2.58, 2.42, 44.8], [3.95, 3.71, 43.52], [1.3, 1.06, 43.52], [2.66, 5.08, 42.23], [5.24, 2.35, 42.23], [1.3, 3.71, 40.63], [3.95, 1.06, 40.63], [2.66, 2.35, 39.03], [5.24, 5.07, 39.03], [1.31, 1.05, 37.74], [3.95, 3.71, 37.71], [0.02, 2.41, 36.48], [2.59, 5.01, 36.46], [3.97, 1.07, 34.82], [1.3, 3.7, 34.87], [5.19, 4.83, 33.29], [2.72, 2.6, 33.3], [1.53, 0.86, 32.87]], "relaxed_positions_A": [[5.3, 2.65, 7.54], [0.01, 2.65, 9.22], [3.95, 1.3, 9.5], [1.35, 1.3, 9.5], [1.35, 4.01, 9.49], [3.94, 4.0, 9.49], [2.66, 0.0, 9.91], [5.3, 2.66, 11.55], [2.65, 5.3, 11.63], [0.0, 2.65, 13.3], [3.98, 1.33, 13.56], [1.33, 1.33, 13.56], [1.33, 3.98, 13.56], [3.98, 3.98, 13.56], [2.65, 0.0, 13.81], [0.0, 2.65, 15.47], [2.65, 0.0, 15.57], [0.0, 2.65, 17.22], [3.98, 1.33, 17.48], [1.33, 1.33, 17.48], [1.33, 3.98, 17.48], [3.98, 3.98, 17.48], [2.65, 0.0, 17.73], [0.0, 2.65, 19.39], [2.65, 0.0, 19.49], [0.0, 2.65, 21.14], [3.98, 1.33, 21.4], [1.33, 1.33, 21.4], [1.33, 3.98, 21.4], [3.98, 3.98, 21.4], [2.65, 0.0, 21.65], [0.0, 2.65, 23.31], [2.65, 0.0, 23.41], [0.0, 2.65, 25.06], [3.98, 1.33, 25.32], [1.33, 1.33, 25.32], [1.33, 3.98, 25.32], [3.98, 3.98, 25.32], [2.65, 5.3, 25.6], [5.3, 2.65, 27.24], [2.66, 5.3, 27.35], [0.0, 2.65, 28.96], [3.99, 1.36, 29.38], [1.3, 1.35, 29.38], [1.31, 3.96, 29.36], [4.01, 3.96, 29.39], [2.66, 5.3, 29.61], [2.63, 0.01, 31.33], [1.29, 1.04, 59.57], [5.17, 2.59, 59.46], [2.71, 4.8, 59.46], [3.94, 1.04, 57.89], [1.29, 3.69, 57.85], [0.01, 4.99, 56.25], [2.58, 2.39, 56.25], [3.95, 3.69, 54.99], [1.3, 1.04, 54.97], [2.66, 5.05, 53.69], [5.24, 2.32, 53.69], [1.3, 3.69, 52.09], [3.95, 1.04, 52.09], [2.66, 2.33, 50.49], [5.24, 5.05, 50.49], [1.3, 1.04, 49.2], [3.95, 3.69, 49.2], [0.0, 2.4, 47.91], [2.59, 4.98, 47.91], [3.95, 1.04, 46.31], [1.3, 3.69, 46.31], [0.01, 4.98, 44.71], [2.58, 2.4, 44.71], [3.95, 3.69, 43.43], [1.3, 1.04, 43.43], [2.66, 5.05, 42.14], [5.24, 2.32, 42.14], [1.3, 3.69, 40.54], [3.95, 1.04, 40.54], [2.66, 2.33, 38.94], [5.24, 5.05, 38.94], [1.29, 1.04, 37.65], [3.95, 3.69, 37.62], [0.0, 2.38, 36.37], [2.58, 4.99, 36.38], [3.93, 1.04, 34.72], [1.28, 3.7, 34.76], [5.18, 4.83, 33.18], [2.72, 2.61, 33.18], [1.52, 0.87, 32.79]], "largest_force_eV_per_A": 0.072}, "notes_on_the_results": {"known_limit": "Our DFT code often warns that a k-mesh, which is shifted off Γ, lacks the crystal's symmetry. For 107 bulk crystals with that warning, the HSE06 gaps were within 0.1 eV of VASP's. Its effect on the slabs is untested. ", "warnings": ["The slab of WO₃ carries a field, by which its levels are put 0.14 eV lower at the interface than in its middle. The values are less sure for that.", "WO₃'s bare levels, and so the dipole, are those of its partly filled plane, and may be far from a real surface's. So may the line-up, where the crystals hardly bond.", "Cu₂CdSnS₄'s bare levels, and so the dipole, are those of its partly filled plane, and may be far from a real surface's. So may the line-up, where the crystals hardly bond.", "In r²SCAN's narrower gaps the two crystals' bands overlap, so charge that passes between them may make the offsets too small."]}, "run_times": ["structure search with the learned potential PET-MAD and D3 (88 atoms): 224 s on 16 vCPUs (AMD EPYC).", "r²SCAN+rVV10 potentials and edges of a bulk crystal in our DFT code, 2 runs (8 atoms): 5 to 8 s each on 16 vCPUs (AMD EPYC, Intel Xeon).", "HSE06 band edges of a bulk crystal in our DFT code, 2 runs (8 atoms): 5 to 10 s each on 16 vCPUs (AMD EPYC).", "r²SCAN+rVV10 relaxation of a slab in our DFT code, 3 runs (40 to 88 atoms): 89 to 678 s each on 16 vCPUs (AMD EPYC, Intel Xeon).", "r²SCAN+rVV10 single point of a slab in our DFT code, 3 runs (40 to 88 atoms): 20 to 137 s each on 16 vCPUs (AMD EPYC, Intel Xeon)."]}